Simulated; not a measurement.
{"material": "P6/mmm AlB₂(10-12) on I-42d MgGeAs₂(101)", "family": "metals on semiconductors and insulators", "design": {"substrate": "MgGeAs2", "film": "AlB2", "fit": 1}, "method": "One abrupt interface between two stoichiometric slabs in vacuum, at 0 K, with the film strained to the substrate. Indices are on the axes of each space group's standard setting. Each crystal was relaxed beforehand in r²SCAN+rVV10 in VASP. The learned potential PET-MAD ranked its faces and endings, and with D3 chose the arrangement, and but for magnetic metals and some other magnets set the film's thinning and inner displacements and each slab's far face, which DFT holds as they are. r²SCAN+rVV10 in our DFT code (PAW, 480 eV, dipole correction) relaxed up to 6 Å on each side of the interface, and the same atoms of each slab alone, for up to three pairs of endings. The values are those of the pair with the highest work of separation less the cost of its two cuts, which is the potential's less what the bare slabs gain in DFT. Band edges are those of the unstrained bulk crystals in HSE06, plus any spin–orbit shift from r²SCAN in VASP, lined up by the atoms' potentials in each slab's middle, and followed to the interface along any field there.", "check_against_measurements": {"summary": "The barriers were compared with published measurements on 249 pairs, whatever face was measured and with a pair's two barriers related by its measured gap, and were 0.45 eV off for electrons and 0.53 for holes (root mean square), with the largest misses on wide gaps. Their differences between two substrates under one metal beat predicting none, though for electrons only narrowly without the gaps of over 5 eV, but those between two metals on one substrate didn't: they were 0.44 eV off against 0.38, though 70% of those measured at 0.2 eV or more had the right sign. The works were compared with those of 62 pairs, mostly from liquid drops on ceramics or glass and then raised by 28% (the median by which the solid metals' calculated surface energies exceed their liquids' measured surface tensions), and were 0.76 J/m² too high on average, most of all on nitrides, SiC and diamond, and their differences were worse than predicting none (1.04 against 0.54 J/m²). The dipole is unchecked. Where two metals' barriers were calculated to differ by 0.65 eV or more, the measured difference was typically a third of that, so a ranking of metals is the calculation's, and may not hold in real contacts. The 25 electron barriers that were calculated at 0.6 eV or less, with 1.5 eV or more for holes, were 0.5 eV too low on average. About a fifth of the library was added after this comparison: most of its magnets, ordered alloys and semimetals, every crystal of over 24 atoms, and those with Pr, Nd or a noble gas. Eleven electron barriers with those metals, seven of them Cr's, were then 0.77 eV off, or 0.43 without Cr on BN, which was 2.2 eV too low. Three more were stopped unfinished.", "properties": {"electron barrier": {"bar": "missed, with an error in a change of substrate of 0.63 eV, against a bar of 0.40 and 1.31 for predicting no change", "least_change_taken_as_resolved": "0.65 eV"}, "hole barrier": {"bar": "missed, with an error in a change of substrate of 0.80 eV, against a bar of 0.40 and 1.71 for predicting no change", "least_change_taken_as_resolved": "0.8 eV"}}, "failed": {"a barrier's change between two metals on one substrate": "an error of 0.44 eV, against a bar of 0.40 and 0.38 for predicting no change", "work of separation": "an error in a change of 1.04 J/m², against a bar of 0.45 and 0.54 for predicting no change"}}, "known_limit": "Against measurements of liquid metals on crystals with a gap, this method's works of separation did worse than predicting no change. They are those of ideal, clean faces, and can be many times the measured ones, above all on diamond, SiC and nitrides. Our DFT code often warns that a k-mesh, which is shifted off Γ, lacks the crystal's symmetry. For 107 bulk crystals with that warning, the HSE06 gaps were within 0.1 eV of VASP's. Its effect on the slabs is untested.", "warnings": ["Nothing tests how far the two crystals would react in time, or whether this interface could be grown. Other faces, endings or oxygen contents can give very different values."], "caution": "Some of these results are doubtful; see the notes after them.", "substrate": {"formula": "MgGeAs2", "space_group": "I-42d", "lattice_lengths_A": [5.944, 5.944, 11.071], "face": "(101)", "cells_in_the_ending": 2, "outer_planes_before_relaxing": "As, Mg₂ at 0.7 Å, As₂ at 1.4 Å, Ge₂ at 2.0 Å", "on_the_relaxed_bare_face": "each element's outermost atom lies at a depth of 0.0 Å for As, 0.9 Å for Mg and 1.5 Å for Ge", "hse06_gap_eV": 1.51, "r2scan_rvv10_gap_without_spin_orbit_coupling_eV": 1.25, "spin_orbit_coupling_included": true, "bare_ionisation_energy_eV": 4.78, "bare_electron_affinity_eV": 3.26}, "film": {"formula": "AlB2", "space_group": "P6/mmm", "lattice_lengths_A": [2.988, 2.988, 3.265], "face": "(10-12)", "cells_in_the_ending": 1, "outer_planes_before_relaxing": "B, B at 0.5 Å, Al at 0.9 Å, B at 1.4 Å", "on_the_relaxed_bare_face": "each element's outermost atom lies at a depth of 0.0 Å for B and 0.5 Å for Al", "note": "The lattice lengths are the unstrained crystal's, and the bare levels the strained film's.", "bare_work_function_eV": 5.06}, "fit": "4 cells of AlB₂(10-12) on 2 of MgGeAs₂(101), with [22-4-3] along [1-1-1], in 74.7 Å² and 176 atoms; the film is strained by +2.7% and −0.5% in the plane and −1.0% along its normal", "values": {"electron_barrier_eV": 0.74, "hole_barrier_eV": 0.77, "work_of_separation_J_per_m2": 1.51, "shortest_distance_across_A": 2.11, "interface_dipole_eV": 1.06}, "standard_errors": {}, "definitions": {"electron_barrier_eV": "The substrate's conduction edge less the Fermi level.", "hole_barrier_eV": "The Fermi level less the substrate's valence edge.", "work_of_separation_J_per_m2": "The energy to part the interface into two relaxed slabs, with the film still strained.", "shortest_distance_across_A": "The shortest distance between an atom of the substrate and one of the film.", "interface_dipole_eV": "How far joining raises the film's levels against the substrate's, from where a common vacuum level puts them."}, "search": ["the learned potential PET-MAD, with D3's dispersion, relaxed 32 placings of 2 pairs of endings, and has a work of separation of 1.69 J/m² for this one", "MgGeAs₂(101) is made neutral by a partly filled outer plane, and ends, before relaxing and in 2 cells of its face, in As, Mg₂ at 0.7 Å, As₂ at 1.4 Å, Ge₂ at 2.0 Å", "AlB₂ ends, before relaxing and in one cell of its face, in B, B at 0.5 Å, Al at 0.9 Å, B at 1.4 Å"], "other_endings": ["in the same DFT with AlB₂ ending in Al, B at 0.5 Å, B at 0.9 Å, Al at 1.4 Å, which ranks 0.35 J/m² behind: electron barrier 0.66 eV, hole barrier 0.86 eV, dipole −0.01 eV and work of separation 1.21 J/m², with a bare work function of 3.91 eV for AlB₂ and B–As nearest across (its joined cell's furthest atom, of Ge, moved 0.64 Å; less sure, for a rearranged bare slab)"], "bonding": "shortest distance across 2.11 Å (B–As, the film's atom first); contacts within 1.17 times their covalent radii and 0.7 Å of both atoms' shortest: B–As 4.0 per nm² at 2.11–2.18 Å, B–Ge 1.3 per nm² at 2.33 Å, B–Mg 12.0 per nm² at 2.39–2.57 Å, Al–As 2.7 per nm² at 2.42–2.45 Å", "structure": {"cell_A": [[2.972, 6.283, 0.0], [-8.916, 6.283, 0.0], [0.0, 0.0, 50.4]], "symbols": "As Mg Mg As As Ge Ge As As Ge Ge As As Mg Mg As As Mg Mg As As Ge Ge As As Ge Ge As As Mg Mg As As Mg Mg As As Ge Ge As As Ge Ge As As Mg Mg As As Mg Mg As As Ge Ge As As Ge Ge As As Mg Mg As As Mg Mg As As Ge Ge As As Ge Ge As As Mg Mg As Al B B Al B B Al B B Al B B Al B B Al B B Al B B Al B B Al B B Al B B Al B B Al B B Al B B Al B B Al B B Al B B Al B B Al B B Al B B Al B B Al B B Al B B Al B B Al B B Al B B Al B B Al B B Al B B Al B B Al B B Al B B Al B B", "substrate_atoms": 80, "positions_from_the_learned_potential_A": [[-2.06, 5.87, 6.79], [-2.34, 8.41, 7.63], [0.7, 1.79, 8.14], [-4.09, 4.7, 7.84], [1.59, 4.27, 7.9], [-5.91, 6.5, 8.23], [-0.25, 5.8, 8.55], [-1.83, 1.62, 9.01], [-4.47, 8.33, 9.13], [-2.96, 3.67, 9.86], [-5.84, 10.24, 9.82], [-7.28, 5.84, 10.28], [-1.54, 5.47, 10.54], [-3.02, 7.54, 11.15], [-0.07, 1.37, 11.17], [-4.35, 3.18, 11.8], [-7.22, 9.57, 11.77], [-5.94, 5.16, 12.49], [0.0, 5.16, 12.49], [-4.46, 7.15, 13.27], [1.49, 7.15, 13.27], [-5.94, 9.01, 13.8], [-2.97, 2.72, 13.8], [-1.63, 4.65, 14.45], [-4.61, 10.93, 14.45], [-2.97, 6.57, 15.1], [0.0, 0.29, 15.1], [-7.43, 8.42, 15.63], [-1.49, 8.42, 15.63], [-2.97, 10.41, 16.41], [0.0, 4.13, 16.41], [-4.31, 6.05, 17.07], [1.63, 6.05, 17.07], [-5.94, 7.97, 17.72], [0.0, 7.97, 17.72], [-4.46, 9.97, 18.51], [-1.49, 3.68, 18.51], [-5.94, 11.82, 19.03], [-2.97, 5.54, 19.03], [-1.63, 7.46, 19.69], [-7.58, 7.46, 19.69], [-2.97, 9.38, 20.34], [0.0, 3.1, 20.34], [1.49, 4.95, 20.87], [-4.46, 4.95, 20.87], [-5.94, 6.94, 21.65], [0.0, 6.94, 21.65], [-4.31, 8.86, 22.31], [-1.34, 2.58, 22.31], [-5.94, 10.79, 22.96], [-2.97, 4.5, 22.96], [-7.43, 6.49, 23.74], [-1.49, 6.49, 23.74], [0.0, 2.06, 24.27], [-2.97, 8.35, 24.27], [-4.61, 3.99, 24.92], [1.34, 3.99, 24.92], [-5.94, 5.91, 25.58], [0.0, 5.91, 25.58], [-1.49, 1.48, 26.1], [-4.46, 7.76, 26.1], [-5.94, 9.75, 26.89], [-2.97, 3.47, 26.89], [-7.26, 5.36, 27.56], [-1.39, 5.45, 27.56], [0.07, 1.0, 28.12], [-3.12, 7.31, 28.32], [-7.47, 9.3, 28.98], [-1.62, 9.38, 28.82], [0.01, 4.87, 29.46], [-5.98, 4.94, 29.59], [-4.8, 6.93, 30.4], [1.46, 6.73, 30.08], [-6.3, 8.86, 31.07], [-2.89, 2.44, 30.37], [-1.61, 4.29, 31.3], [-4.64, 10.62, 31.41], [1.98, 5.82, 32.47], [-3.75, 5.79, 32.44], [-1.03, 7.87, 32.29], [-6.96, 5.17, 43.61], [-3.98, 7.36, 42.84], [-5.47, 6.59, 42.57], [-5.47, 8.84, 42.19], [-5.47, 11.29, 41.75], [1.96, 4.31, 41.27], [-3.99, 6.67, 40.75], [-3.99, 9.16, 40.29], [-5.47, 8.41, 39.85], [-5.47, 10.76, 39.43], [-5.47, 6.9, 38.99], [-6.96, 6.16, 38.52], [-3.99, 8.56, 38.07], [-3.98, 10.98, 37.6], [-5.46, 10.24, 37.15], [-5.49, 6.36, 36.7], [-5.47, 8.74, 36.27], [-6.96, 7.98, 35.87], [-4.0, 10.53, 35.31], [-3.98, 6.51, 34.91], [-5.48, 12.11, 34.44], [-5.46, 8.24, 34.01], [-5.49, 10.56, 33.64], [-6.93, 9.73, 33.19], [-3.99, 5.17, 43.61], [-1.01, 7.36, 42.84], [-2.5, 6.59, 42.57], [-2.5, 8.84, 42.19], [-5.47, 5.01, 41.75], [-3.99, 10.59, 41.27], [-1.01, 6.67, 40.75], [-3.99, 2.87, 40.29], [-2.5, 8.41, 39.85], [-5.47, 4.48, 39.43], [-2.5, 6.9, 38.99], [-3.99, 6.16, 38.52], [-1.01, 8.56, 38.07], [-3.98, 4.68, 37.63], [-5.47, 3.95, 37.16], [-2.5, 6.33, 36.73], [-2.5, 8.72, 36.3], [-3.99, 7.96, 35.87], [-4.01, 4.14, 35.4], [-1.01, 6.46, 34.97], [-5.48, 5.82, 34.4], [-2.66, 8.25, 34.06], [-5.46, 4.27, 33.6], [-3.99, 9.77, 33.2], [-1.01, 5.17, 43.61], [-1.01, 1.08, 42.84], [0.47, 6.59, 42.57], [-2.5, 2.56, 42.19], [-2.5, 5.01, 41.75], [-3.99, 4.31, 41.27], [1.96, 6.67, 40.75], [-1.02, 2.87, 40.29], [-2.5, 2.13, 39.85], [-2.5, 4.48, 39.43], [0.47, 6.9, 38.99], [-1.01, 6.16, 38.52], [-1.01, 2.28, 38.07], [-1.01, 4.68, 37.63], [-2.5, 3.93, 37.18], [0.47, 6.33, 36.73], [-2.5, 2.45, 36.29], [-1.01, 7.94, 35.86], [-1.0, 4.16, 35.34], [1.94, 6.52, 34.92], [-2.49, 5.73, 34.52], [-2.39, 1.9, 34.05], [-2.51, 4.18, 33.69], [-4.01, 3.51, 33.27], [1.96, 5.17, 43.61], [-6.96, 7.36, 42.84], [-8.44, 6.59, 42.57], [0.48, 2.56, 42.19], [0.47, 5.01, 41.75], [-1.01, 4.31, 41.27], [-6.96, 6.67, 40.75], [-6.96, 9.16, 40.29], [0.47, 2.13, 39.85], [0.47, 4.48, 39.43], [-8.45, 6.9, 38.99], [1.96, 6.16, 38.52], [-6.96, 8.56, 38.07], [1.96, 4.68, 37.62], [0.47, 3.94, 37.17], [-8.44, 6.36, 36.71], [0.47, 2.45, 36.28], [-1.01, 1.7, 35.86], [1.94, 4.15, 35.38], [-6.96, 6.57, 34.86], [0.47, 5.74, 34.47], [0.48, 1.95, 33.99], [0.5, 4.22, 33.59], [-0.98, 3.44, 33.14]], "relaxed_positions_A": [[-2.06, 5.87, 6.79], [-2.34, 8.41, 7.63], [0.7, 1.79, 8.14], [-4.09, 4.7, 7.84], [1.59, 4.27, 7.9], [-5.91, 6.5, 8.23], [-0.25, 5.8, 8.55], [-1.83, 1.62, 9.01], [-4.47, 8.33, 9.13], [-2.96, 3.67, 9.86], [-5.84, 10.24, 9.82], [-7.28, 5.84, 10.28], [-1.54, 5.47, 10.54], [-3.02, 7.54, 11.15], [-0.07, 1.37, 11.17], [-4.35, 3.18, 11.8], [-7.22, 9.57, 11.77], [-5.94, 5.16, 12.49], [0.0, 5.16, 12.49], [-4.46, 7.15, 13.27], [1.49, 7.15, 13.27], [-5.94, 9.01, 13.8], [-2.97, 2.72, 13.8], [-1.63, 4.65, 14.45], [-4.61, 10.93, 14.45], [-2.97, 6.57, 15.1], [0.0, 0.29, 15.1], [-7.43, 8.42, 15.63], [-1.49, 8.42, 15.63], [-2.97, 10.41, 16.41], [0.0, 4.13, 16.41], [-4.31, 6.05, 17.07], [1.63, 6.05, 17.07], [-5.94, 7.97, 17.72], [0.0, 7.97, 17.72], [-4.46, 9.97, 18.51], [-1.49, 3.68, 18.51], [-5.94, 11.82, 19.03], [-2.97, 5.54, 19.03], [-1.63, 7.46, 19.69], [-7.58, 7.46, 19.69], [-2.97, 9.38, 20.34], [0.0, 3.1, 20.34], [1.49, 4.95, 20.87], [-4.46, 4.95, 20.87], [-5.94, 6.94, 21.65], [0.0, 6.94, 21.65], [-4.31, 8.86, 22.31], [-1.34, 2.58, 22.31], [-5.94, 10.79, 22.96], [-2.97, 4.5, 22.96], [-7.43, 6.49, 23.74], [-1.49, 6.49, 23.74], [0.0, 2.06, 24.27], [-2.97, 8.35, 24.27], [-4.61, 3.99, 24.92], [1.34, 3.99, 24.92], [-5.94, 5.91, 25.58], [0.0, 5.91, 25.58], [-1.49, 1.48, 26.1], [-4.46, 7.76, 26.1], [-5.94, 9.75, 26.89], [-2.97, 3.47, 26.89], [-7.25, 5.36, 27.55], [-1.4, 5.45, 27.54], [0.06, 0.98, 28.13], [-3.13, 7.3, 28.33], [-7.46, 9.28, 28.98], [-1.6, 9.36, 28.79], [-0.02, 4.84, 29.44], [-5.93, 4.93, 29.57], [-4.79, 6.95, 30.4], [1.44, 6.69, 30.07], [-6.26, 8.94, 31.05], [-2.89, 2.41, 30.35], [-1.63, 4.29, 31.27], [-4.59, 10.68, 31.39], [2.03, 5.73, 32.43], [-3.78, 5.71, 32.42], [-1.03, 7.84, 32.29], [-6.95, 5.18, 43.66], [-3.98, 7.37, 42.89], [-5.47, 6.59, 42.62], [-5.46, 8.85, 42.25], [-5.47, 11.3, 41.81], [1.96, 4.31, 41.32], [-3.98, 6.68, 40.81], [-3.99, 9.16, 40.34], [-5.47, 8.42, 39.91], [-5.47, 10.77, 39.48], [-5.47, 6.91, 39.05], [-6.96, 6.17, 38.58], [-3.98, 8.57, 38.12], [-3.99, 10.98, 37.66], [-5.47, 10.23, 37.22], [-5.48, 6.36, 36.74], [-5.47, 8.76, 36.3], [-6.96, 7.98, 35.92], [-4.0, 10.55, 35.33], [-3.97, 6.49, 34.97], [-5.49, 12.07, 34.49], [-5.48, 8.19, 34.01], [-5.5, 10.5, 33.71], [-6.93, 9.67, 33.16], [-3.98, 5.18, 43.66], [-1.01, 7.37, 42.89], [-2.49, 6.59, 42.62], [-2.49, 8.85, 42.25], [-5.47, 5.02, 41.81], [-3.98, 10.6, 41.32], [-1.01, 6.68, 40.81], [-3.99, 2.88, 40.34], [-2.5, 8.42, 39.91], [-5.47, 4.49, 39.48], [-2.5, 6.91, 39.05], [-3.98, 6.17, 38.58], [-1.01, 8.57, 38.12], [-3.99, 4.69, 37.68], [-5.47, 3.95, 37.21], [-2.49, 6.33, 36.76], [-2.5, 8.73, 36.33], [-3.98, 7.98, 35.91], [-4.01, 4.13, 35.42], [-1.01, 6.44, 35.02], [-5.48, 5.79, 34.47], [-2.69, 8.23, 34.04], [-5.46, 4.24, 33.64], [-4.01, 9.78, 33.2], [-1.01, 5.18, 43.66], [-1.01, 1.09, 42.89], [0.48, 6.59, 42.62], [-2.49, 2.57, 42.25], [-2.5, 5.02, 41.81], [-3.98, 4.31, 41.32], [1.96, 6.68, 40.81], [-1.01, 2.88, 40.34], [-2.5, 2.14, 39.91], [-2.49, 4.49, 39.48], [0.47, 6.91, 39.05], [-1.01, 6.17, 38.58], [-1.01, 2.28, 38.12], [-1.02, 4.69, 37.67], [-2.5, 3.94, 37.24], [0.47, 6.34, 36.76], [-2.5, 2.45, 36.34], [-1.01, 7.95, 35.89], [-0.99, 4.18, 35.33], [1.94, 6.49, 34.98], [-2.5, 5.71, 34.55], [-2.35, 1.85, 34.02], [-2.52, 4.16, 33.73], [-4.02, 3.48, 33.3], [1.96, 5.18, 43.66], [-6.95, 7.37, 42.89], [-8.44, 6.59, 42.62], [0.48, 2.57, 42.25], [0.47, 5.02, 41.81], [-1.01, 4.31, 41.32], [-6.96, 6.68, 40.81], [-6.96, 9.16, 40.34], [0.47, 2.14, 39.91], [0.48, 4.49, 39.48], [-8.44, 6.91, 39.05], [1.96, 6.17, 38.58], [-6.96, 8.57, 38.12], [1.96, 4.69, 37.67], [0.47, 3.94, 37.24], [-8.44, 6.36, 36.74], [0.47, 2.47, 36.31], [-1.02, 1.69, 35.91], [1.94, 4.13, 35.4], [-6.96, 6.54, 34.91], [0.49, 5.71, 34.49], [0.48, 1.93, 33.98], [0.49, 4.2, 33.58], [-1.01, 3.46, 33.14]], "largest_force_eV_per_A": 0.021}, "notes_on_the_results": {"warnings": ["MgGeAs₂'s bare levels, and so the dipole, are those of its partly filled plane, and may be far from a real surface's. So may the line-up, where the crystals hardly bond.", "The crystals have begun to react or mix, and the values include that. These atoms have lost at least half of their shortest bonds to their own crystal, and are bonded to the other: 1 As of MgGeAs₂ (from Mg to B)."]}, "run_times": ["structure search with the learned potential PET-MAD and D3 (176 atoms): 392 s on 16 vCPUs (AMD EPYC).", "r²SCAN+rVV10 potentials and edges of a bulk crystal in our DFT code (8 atoms): 6 s on 16 vCPUs (AMD EPYC).", "HSE06 band edges of a bulk crystal in our DFT code (8 atoms): 21 s on 16 vCPUs (AMD EPYC).", "r²SCAN+rVV10 relaxation of a slab in our DFT code, 5 runs (80 to 176 atoms): 62 to 433 s each on 16 vCPUs (AMD EPYC, Intel Xeon).", "r²SCAN+rVV10 single point of a slab in our DFT code, 5 runs (80 to 176 atoms): 53 to 541 s each on 16 vCPUs (AMD EPYC, Intel Xeon)."]}